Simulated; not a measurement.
{"property": "capture of carriers at a defect's level", "host": "tetragonal SrTiO₃", "formula": "SrTiO3", "space_group": "I4/mcm", "defect": "a vacancy of Sr", "symbol": "v_Sr", "level": "(0/-1)", "method": "Every value is calculated by DFT, and not measured, in a plane-wave PAW program. The cell has 130 sites, on r²SCAN's lattice. Each charge's start came from a search of many sites, shapes and spins in r²SCAN and HSE06, on an earlier build. HSE06 relaxed those starts. To find two states that a downhill path joins, one charge's structure is then given the other charge and relaxed. There is no spin–orbit coupling, dispersion term, vibrational entropy or narrowing of the gap by vibrations.", "no_result_in_HSE06": "When the lowest v_Sr(-1) was given a hole, a carrier stayed spread over the cell as it relaxed. When the lowest v_Sr(0) was given an electron, it relaxed to a state 2.68 eV above the lowest v_Sr(-1). No two localised states with their level in the gap were obtained. So it has no curves, which doesn't show that the real defect lacks this level.", "run_times": ["HSE06 relaxation and search for lower electronic states in the DFT code, 4 runs (129 atoms): 34 to 106 s each on one H100."]}